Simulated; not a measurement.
{"material": "Pbcm TlF(201) on P4mm BaTiO₃(110)", "family": "junctions of semiconductors and insulators", "design": {"substrate": "BaTiO3", "film": "TlF", "fit": 1}, "method": "One abrupt interface between two stoichiometric slabs in vacuum, at 0 K, with the film strained to the substrate. Indices are on the axes of each space group's standard setting. Each crystal was relaxed beforehand in r²SCAN+rVV10 in VASP. The learned potential PET-MAD ranked its faces and endings, and with D3 chose the arrangement, and but for magnetic metals and some other magnets set the film's thinning and inner displacements and each slab's far face, which DFT holds as they are. r²SCAN+rVV10 in our DFT code (PAW, 480 eV, dipole correction) relaxed up to 6 Å on each side of the interface, and the same atoms of each slab alone, for up to three pairs of endings. The values are those of the pair with the highest work of separation less the cost of its two cuts, which is the potential's less what the bare slabs gain in DFT. Band edges are those of the unstrained bulk crystals in HSE06, plus any spin–orbit shift from r²SCAN in VASP, lined up by the atoms' potentials in each slab's middle, and followed to the interface along any field there.", "check_against_measurements": {"summary": "The valence offsets were compared with published measurements on 103 pairs, whatever face was measured, and the conduction offsets on 40, many of them derived from measured gaps. They were 0.91 and 0.93 eV off (root mean square). Half of the valence offsets were within 0.38 eV, but 19 missed by over 1 eV, and the worst by 3.9 eV. Sorted afterwards, those with a face that is said to be made neutral by a partly filled plane, or with a warning of a field, did no better than predicting no change, and those with a gap of over 6 eV were about 1.2 eV off. The work and the dipole are unchecked. About a fifth of the library was added after this comparison: most of its magnets, ordered alloys and semimetals, every crystal of over 24 atoms, and those with Pr, Nd or a noble gas.", "properties": {"valence offset": {"bar": "missed, with a mean error in a change of 0.92 eV, against a bar of 0.35 and 1.76 for predicting no change", "least_change_taken_as_resolved": "0.95 eV"}, "conduction offset": {"bar": "missed, with a mean error in a change of 0.70 eV, against a bar of 0.35 and 1.42 for predicting no change", "least_change_taken_as_resolved": "0.95 eV"}}}, "warnings": ["Nothing tests how far the two crystals would react in time, or whether this interface could be grown. Other faces, endings or oxygen contents can give very different values."], "caution": "Some of these results are doubtful; see the notes after them.", "substrate": {"formula": "BaTiO3", "space_group": "P4mm", "lattice_lengths_A": [3.976, 3.976, 4.038], "face": "(110)", "cells_in_the_ending": 1, "outer_planes_before_relaxing": "O, BaTiO at 1.4 Å, O₂ at 2.8 Å (the cut goes through a plane of O₂, and leaves it partly filled, with O)", "on_the_relaxed_bare_face": "each element's outermost atom lies at a depth of 0.0 Å for O, 1.0 Å for Ba and 1.2 Å for Ti", "hse06_gap_eV": 3.28, "r2scan_rvv10_gap_without_spin_orbit_coupling_eV": 2.21, "spin_orbit_coupling_included": true, "bare_ionisation_energy_eV": 6.91, "bare_electron_affinity_eV": 3.62}, "film": {"formula": "TlF", "space_group": "Pbcm", "lattice_lengths_A": [6.046, 5.356, 5.044], "face": "(201)", "cells_in_the_ending": 1, "outer_planes_before_relaxing": "Tl, F at 0.6 Å, Tl at 1.3 Å, F₂ at 2.0 Å (the cut goes through a plane of Tl₂, and leaves it partly filled, with Tl)", "on_the_relaxed_bare_face": "each element's outermost atom lies at a depth of 0.0 Å for Tl and 0.6 Å for F", "note": "The lattice lengths are the unstrained crystal's, and the bare levels the strained film's.", "hse06_gap_eV": 3.49, "r2scan_rvv10_gap_without_spin_orbit_coupling_eV": 3.12, "spin_orbit_coupling_included": true, "bare_ionisation_energy_eV": 6.19, "bare_electron_affinity_eV": 2.7}, "fit": "1 cell of TlF(201) on 3 of BaTiO₃(110), with [010] along [1-10], in 68.1 Å² and 161 atoms; the film is strained by +5.0% and +3.0% in the plane and −2.7% along its normal", "values": {"valence_offset_eV": -0.08, "conduction_offset_eV": 0.13, "work_of_separation_J_per_m2": 1.19, "shortest_distance_across_A": 2.08, "interface_dipole_eV": -0.8, "alignment": "between types I and II, as the two valence edges are nearly level"}, "standard_errors": {}, "definitions": {"valence_offset_eV": "The film's valence edge less the substrate's.", "conduction_offset_eV": "The film's conduction edge less the substrate's.", "work_of_separation_J_per_m2": "The energy to part the interface into two relaxed slabs, with the film still strained.", "shortest_distance_across_A": "The shortest distance between an atom of the substrate and one of the film.", "interface_dipole_eV": "How far joining raises the film's levels against the substrate's, from where a common vacuum level puts them."}, "search": ["the learned potential PET-MAD, with D3's dispersion, relaxed 32 placings, and has a work of separation of 1.02 J/m² for this one", "BaTiO₃ ends, before relaxing and in one cell of its face, in O, BaTiO at 1.4 Å, O₂ at 2.8 Å (the cut goes through a plane of O₂, and leaves it partly filled, with O)", "TlF ends, before relaxing and in one cell of its face, in Tl, F at 0.6 Å, Tl at 1.3 Å, F₂ at 2.0 Å (the cut goes through a plane of Tl₂, and leaves it partly filled, with Tl)"], "other_endings": [], "bonding": "shortest distance across 2.08 Å (F–Ti, the film's atom first); contacts within 1.17 times their covalent radii and 0.7 Å of both atoms' shortest: F–Ti 4.4 per nm² at 2.08–2.10 Å, F–Ba 10.3 per nm² at 2.67–2.82 Å", "structure": {"cell_A": [[0.0, 5.623, 0.0], [-12.114, 0.0, 0.0], [0.0, 0.0, 51.2]], "symbols": "O Ba Ti O O O Ba Ti O O O Ba Ti O O O Ba Ti O O O Ba Ti O O O Ba Ti O O O Ba Ti O O O Ba Ti O O O Ba Ti O O O Ba Ti O O O Ba Ti O O O Ba Ti O O O Ba Ti O O O Ba Ti O O O Ba Ti O O O Ba Ti O O O Ba Ti O O O Ba Ti O O O Ba Ti O O O Ba Ti O O O Ba Ti O O Tl F Tl F F Tl Tl F F Tl Tl F F Tl Tl F F Tl Tl F F Tl Tl F F Tl Tl F F Tl Tl F F Tl Tl F F Tl Tl F F Tl Tl F F Tl Tl F F Tl Tl F F Tl F Tl", "substrate_atoms": 105, "positions_from_the_learned_potential_A": [[-6.1, 1.4, 6.56], [-8.08, 5.62, 7.58], [-6.02, 2.59, 7.83], [-4.11, 2.93, 7.75], [-6.12, 4.35, 9.07], [-6.09, 1.46, 9.23], [-8.06, 2.79, 10.58], [-5.97, 5.54, 10.54], [-4.13, 5.61, 10.54], [-6.1, 1.41, 11.96], [-6.1, 4.22, 11.96], [-8.06, 0.0, 13.37], [-5.99, 2.81, 13.37], [-4.12, 2.81, 13.37], [-6.1, 4.22, 14.78], [-6.1, 1.41, 14.78], [-8.06, 2.81, 16.18], [-5.99, 0.0, 16.18], [-4.12, 0.0, 16.18], [-6.1, 1.41, 17.59], [-6.1, 4.22, 17.59], [-8.06, 0.0, 18.99], [-5.99, 2.81, 18.99], [-4.12, 2.81, 18.99], [-6.1, 4.26, 20.4], [-6.1, 1.47, 20.38], [-8.08, 2.82, 21.78], [-5.97, 5.58, 21.81], [-4.12, 0.03, 21.82], [-6.08, 1.47, 23.21], [-6.11, 4.33, 23.19], [-8.11, 0.01, 24.66], [-6.08, 2.74, 24.56], [-4.11, 2.96, 24.62], [-6.17, 1.61, 25.96], [-2.06, 1.4, 6.56], [-4.04, 5.62, 7.58], [-1.98, 2.59, 7.83], [-0.07, 2.93, 7.75], [-2.08, 4.35, 9.07], [-2.05, 1.46, 9.23], [-4.02, 2.79, 10.58], [-1.93, 5.54, 10.54], [-0.09, 5.61, 10.54], [-2.06, 1.41, 11.96], [-2.06, 4.22, 11.96], [-4.03, 0.0, 13.37], [-1.95, 2.81, 13.37], [-0.08, 2.81, 13.37], [-2.06, 4.22, 14.78], [-2.06, 1.41, 14.78], [-4.03, 2.81, 16.18], [-1.95, 0.0, 16.18], [-0.08, 0.0, 16.18], [-2.06, 1.41, 17.59], [-2.06, 4.22, 17.59], [-4.03, 0.0, 18.99], [-1.95, 2.81, 18.99], [-0.08, 2.81, 18.99], [-2.06, 4.23, 20.45], [-2.07, 1.44, 20.39], [-4.05, 2.82, 21.79], [-1.92, 5.57, 21.82], [-0.1, 0.02, 21.82], [-2.06, 1.46, 23.16], [-2.07, 4.37, 23.35], [-4.1, 0.05, 24.81], [-1.93, 2.69, 24.44], [-0.04, 2.9, 24.59], [-2.07, 1.71, 25.93], [-10.14, 1.4, 6.56], [-0.0, 5.62, 7.58], [-10.05, 2.59, 7.83], [-8.15, 2.93, 7.75], [-10.16, 4.35, 9.07], [-10.13, 1.46, 9.23], [-12.1, 2.79, 10.58], [-10.01, 5.54, 10.54], [-8.17, 5.61, 10.54], [-10.14, 1.41, 11.96], [-10.14, 4.22, 11.96], [-12.1, 0.0, 13.37], [-10.03, 2.81, 13.37], [-8.16, 2.81, 13.37], [-10.14, 4.22, 14.78], [-10.14, 1.41, 14.78], [-12.1, 2.81, 16.18], [-10.03, 0.0, 16.18], [-8.16, 0.0, 16.18], [-10.14, 1.41, 17.59], [-10.14, 4.22, 17.59], [-12.1, 0.0, 18.99], [-10.03, 2.81, 18.99], [-8.16, 2.81, 18.99], [-10.14, 4.26, 20.4], [-10.16, 1.46, 20.38], [-12.06, 2.81, 21.78], [-10.03, 5.59, 21.84], [-8.17, 0.05, 21.82], [-10.16, 1.46, 23.2], [-10.17, 4.34, 23.2], [-12.06, 5.6, 24.99], [-10.07, 2.71, 24.59], [-8.13, 2.9, 24.52], [-10.04, 1.55, 25.95], [-2.0, 2.17, 44.64], [-1.78, 5.44, 44.03], [-4.23, 4.95, 43.43], [-3.85, 1.82, 42.92], [-0.89, 2.62, 42.56], [-6.45, 2.25, 42.21], [-0.5, 5.0, 42.08], [-6.06, 5.51, 41.56], [-2.93, 4.62, 41.34], [-8.63, 4.99, 40.93], [-2.65, 2.13, 40.77], [-8.29, 1.78, 40.33], [-5.22, 2.69, 40.15], [-10.85, 2.26, 39.68], [-4.84, 5.08, 39.5], [-10.5, 5.46, 39.08], [-7.4, 4.6, 38.86], [-0.98, 5.0, 38.39], [-7.02, 2.17, 38.27], [-0.64, 1.81, 37.79], [-9.61, 2.63, 37.6], [-3.21, 2.28, 37.12], [-9.26, 5.07, 37.0], [-2.85, 5.44, 36.53], [-11.85, 4.62, 36.33], [-5.43, 5.0, 35.87], [-11.48, 2.17, 35.74], [-5.09, 1.81, 35.26], [-1.95, 2.63, 35.07], [-7.67, 2.28, 34.6], [-1.6, 5.07, 34.47], [-7.31, 5.44, 34.0], [-4.19, 4.62, 33.81], [-9.89, 5.0, 33.34], [-3.82, 2.17, 33.22], [-9.55, 1.81, 32.74], [-6.4, 2.63, 32.55], [-0.01, 2.28, 32.07], [-6.05, 5.07, 31.95], [-11.8, 0.01, 31.14], [-8.6, 4.64, 31.32], [-1.82, 5.08, 29.52], [-8.26, 2.2, 30.72], [-1.93, 2.65, 29.97], [-10.78, 2.89, 30.08], [-4.22, 1.76, 30.08], [-10.22, 5.16, 29.32], [-5.84, 3.46, 29.45], [-0.42, 4.88, 27.42], [-6.36, 5.51, 28.24], [-0.08, 2.35, 27.7], [-6.19, 4.32, 25.95], [-4.07, 0.0, 27.61], [-3.98, 2.76, 27.14], [-10.03, 4.24, 25.94], [-8.18, 2.69, 27.26]], "relaxed_positions_A": [[-6.1, 1.4, 6.56], [-8.08, 5.62, 7.58], [-6.02, 2.59, 7.83], [-4.11, 2.93, 7.75], [-6.12, 4.35, 9.07], [-6.09, 1.46, 9.23], [-8.06, 2.79, 10.58], [-5.97, 5.54, 10.54], [-4.13, 5.61, 10.54], [-6.1, 1.41, 11.96], [-6.1, 4.22, 11.96], [-8.06, 0.0, 13.37], [-5.99, 2.81, 13.37], [-4.12, 2.81, 13.37], [-6.1, 4.22, 14.78], [-6.1, 1.41, 14.78], [-8.06, 2.81, 16.18], [-5.99, 0.0, 16.18], [-4.12, 0.0, 16.18], [-6.1, 1.41, 17.59], [-6.1, 4.22, 17.59], [-8.06, 0.0, 18.99], [-5.99, 2.81, 18.99], [-4.12, 2.81, 18.99], [-6.1, 4.25, 20.41], [-6.1, 1.45, 20.4], [-8.06, 2.81, 21.79], [-5.96, 5.57, 21.82], [-4.12, 0.03, 21.83], [-6.1, 1.44, 23.23], [-6.1, 4.29, 23.21], [-8.11, -0.02, 24.66], [-6.05, 2.69, 24.59], [-4.12, 2.85, 24.68], [-6.21, 1.56, 25.99], [-2.06, 1.4, 6.56], [-4.04, 5.62, 7.58], [-1.98, 2.59, 7.83], [-0.07, 2.93, 7.75], [-2.08, 4.35, 9.07], [-2.05, 1.46, 9.23], [-4.02, 2.79, 10.58], [-1.93, 5.54, 10.54], [-0.09, 5.61, 10.54], [-2.06, 1.41, 11.96], [-2.06, 4.22, 11.96], [-4.03, 0.0, 13.37], [-1.95, 2.81, 13.37], [-0.08, 2.81, 13.37], [-2.06, 4.22, 14.78], [-2.06, 1.41, 14.78], [-4.03, 2.81, 16.18], [-1.95, 0.0, 16.18], [-0.08, 0.0, 16.18], [-2.06, 1.41, 17.59], [-2.06, 4.22, 17.59], [-4.03, 0.0, 18.99], [-1.95, 2.81, 18.99], [-0.08, 2.81, 18.99], [-2.06, 4.25, 20.41], [-2.07, 1.45, 20.39], [-4.02, 2.8, 21.81], [-1.95, 5.57, 21.82], [-0.09, 0.02, 21.83], [-2.06, 1.45, 23.21], [-2.08, 4.31, 23.22], [-4.02, -0.04, 24.81], [-1.92, 2.69, 24.59], [-0.03, 2.86, 24.56], [-1.97, 1.53, 25.96], [-10.14, 1.4, 6.56], [-0.0, 5.62, 7.58], [-10.05, 2.59, 7.83], [-8.15, 2.93, 7.75], [-10.16, 4.35, 9.07], [-10.13, 1.46, 9.23], [-12.1, 2.79, 10.58], [-10.01, 5.54, 10.54], [-8.17, 5.61, 10.54], [-10.14, 1.41, 11.96], [-10.14, 4.22, 11.96], [-12.1, 0.0, 13.37], [-10.03, 2.81, 13.37], [-8.16, 2.81, 13.37], [-10.14, 4.22, 14.78], [-10.14, 1.41, 14.78], [-12.1, 2.81, 16.18], [-10.03, 0.0, 16.18], [-8.16, 0.0, 16.18], [-10.14, 1.41, 17.59], [-10.14, 4.22, 17.59], [-12.1, 0.0, 18.99], [-10.03, 2.81, 18.99], [-8.16, 2.81, 18.99], [-10.14, 4.25, 20.4], [-10.14, 1.44, 20.39], [-12.11, 2.8, 21.78], [-10.02, 5.58, 21.79], [-8.17, 0.02, 21.83], [-10.13, 1.43, 23.21], [-10.15, 4.29, 23.19], [-12.1, 5.59, 24.7], [-10.07, 2.72, 24.55], [-8.16, 2.88, 24.59], [-10.14, 1.57, 25.99], [-2.06, 2.36, 44.72], [-1.84, 5.62, 44.11], [-4.29, 5.14, 43.52], [-3.91, 2.0, 43.01], [-0.95, 2.81, 42.65], [-6.51, 2.44, 42.29], [-0.56, 5.18, 42.16], [-6.12, 5.69, 41.64], [-2.99, 4.8, 41.43], [-8.69, 5.17, 41.01], [-2.72, 2.32, 40.86], [-8.35, 1.96, 40.41], [-5.28, 2.88, 40.24], [-10.91, 2.45, 39.77], [-4.9, 5.26, 39.58], [-10.56, 5.65, 39.16], [-7.46, 4.78, 38.94], [-1.04, 5.18, 38.47], [-7.08, 2.36, 38.35], [-0.7, 1.99, 37.87], [-9.67, 2.82, 37.68], [-3.27, 2.46, 37.2], [-9.32, 5.25, 37.08], [-2.91, 5.63, 36.61], [-11.91, 4.81, 36.42], [-5.49, 5.18, 35.95], [-11.54, 2.36, 35.83], [-5.15, 1.99, 35.35], [-2.01, 2.82, 35.15], [-7.73, 2.46, 34.68], [-1.66, 5.25, 34.56], [-7.37, 5.63, 34.09], [-4.25, 4.81, 33.89], [-9.95, 5.18, 33.43], [-3.88, 2.36, 33.3], [-9.61, 1.99, 32.82], [-6.46, 2.82, 32.63], [-0.07, 2.46, 32.15], [-6.12, 5.25, 32.03], [-11.66, 0.1, 31.53], [-8.68, 4.75, 31.33], [-1.84, 5.23, 28.66], [-8.26, 2.31, 30.8], [-2.26, 3.29, 29.99], [-10.84, 2.92, 30.17], [-4.14, 1.86, 30.17], [-10.37, 5.24, 29.59], [-5.72, 3.55, 29.71], [-1.96, 4.23, 25.99], [-6.39, 5.45, 28.31], [0.13, 2.55, 27.4], [-6.17, 4.27, 25.97], [-4.07, -0.21, 27.63], [-3.99, 2.63, 27.18], [-10.14, 4.26, 25.94], [-8.23, 2.66, 27.24]], "largest_force_eV_per_A": 0.043}, "notes_on_the_results": {"warnings": ["BaTiO₃'s bare levels, and so the dipole, are those of its partly filled plane, and may be far from a real surface's. So may the line-up, where the crystals hardly bond.", "TlF's bare levels, and so the dipole, are those of its partly filled plane, and may be far from a real surface's. So may the line-up, where the crystals hardly bond.", "The joined cell has rearranged, moving an atom of F in TlF by 4.7 Å, and another search could end elsewhere."]}, "run_times": ["structure search with the learned potential PET-MAD and D3 (161 atoms): 512 s on 16 vCPUs (AMD EPYC).", "r²SCAN+rVV10 potentials and edges of a bulk crystal in our DFT code, 2 runs (5 to 8 atoms): 4 to 7 s each on 16 vCPUs (AMD EPYC, Intel Xeon).", "HSE06 band edges of a bulk crystal in our DFT code, 2 runs (5 to 8 atoms): 8 to 14 s each on 16 vCPUs (AMD EPYC, Intel Xeon).", "r²SCAN+rVV10 relaxation of a slab in our DFT code, 3 runs (56 to 161 atoms): 45 to 2,427 s each on 16 vCPUs (Intel Xeon).", "r²SCAN+rVV10 single point of a slab in our DFT code, 3 runs (56 to 161 atoms): 39 to 231 s each on 16 vCPUs (Intel Xeon)."]}